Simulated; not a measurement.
{"title": "Electromigration barriers: the Al interstitial in Al2Ti", "crystal": {"formula": "Al2Ti", "structure": "space group Cmmm", "space group": "Cmmm (65)", "r²SCAN conventional cell's edges in Å, and its angles": [3.914, 12.075, 3.991, 90.0, 90.0, 90.0]}, "method": "Plane-wave PAW DFT in our DFT code, in a periodic cell of 96 sites, at the perfect crystal's lattice at 0 K, with no spin–orbit coupling or zero-point energy. The learned potential PET-MAD proposed the starting structures, and gives none of the values. Structures and vibrations are r²SCAN's, without spin, with 0.25 eV of Gaussian smearing and k-points about 0.26 Å⁻¹ apart. Energies are single points on an interpolated mesh that is three times as fine, extrapolated from 0.15 eV of smearing to none, each with a search for lower electronic and magnetic states at 0.40 Å⁻¹. PBEsol and RPBE take those structures, scaled to their own volumes of the crystal. The smooth cutoff's middle is 360 eV in r²SCAN and 360 eV in the others. Each energy is corrected to zero pressure, by r²SCAN's stress and bulk modulus. The vibrations of form 2 were run separately, in 2 minutes on an H100, and aren't among its listed runs.", "lab_check": "This method missed its lab check. The main method differed from the measured values of 12 energies of vacancies' formation and migration by 12% on average; 5 elements' activation energies of self-diffusion by 3% on average; 5 elements' diffusion coefficients at high temperatures by a factor of 6.9 on average (all too low); 7 tracers' activation energies in compounds by 27% on average (5 too high); and 4 tracers' diffusion coefficients in compounds by a factor of 110 on average (all too low). Those are in Al, Co, Cu, Mo, MoSi2, Ni2Si, Ni3Al, NiAl, TiAl and W, and we found no firm value for Ru, Rh or Ir. Only the compounds' tracers were outside our limits. Compounds were taken as exactly stoichiometric, though a slight excess of one element can move their energies by more than these misses.", "our_tests": "In r²SCAN, in five or six crystals of high symmetry, cells of over twice the size moved 24 single defects' formation energies by 2% on average (0.13 eV at most), and 10 vacancies' barriers by 2% (0.08 eV). One of those cells' 9 searches for an interstitial missed its lowest form, by 0.2 eV. Denser k-points moved such energies by under 1% on average, and prefactors by up to threefold. A second search, on another potential, repeated 20 of 20 defects' barriers, and VASP's single points differed on 13 by under 1% on average (0.04 eV at most). A search can still miss a lower form or route. ", "about": "As this defect travels it carries 1 Al atom with it. A migration barrier is the highest saddle of the lowest route found on which the defect advances without end, over the lowest form that has the same atoms, which needn't lie on that route. How much it carries depends on its number too, so the activation energy adds its formation energy, with atoms taken from or given to the bulk. That is an effective energy at 300 °C, with the chemical potentials that the bulk's single defects set at the exact composition. Rates are from classical harmonic transition-state theory, with the forms in equilibrium with each other, and are poor for barriers under about 0.15 eV. All methods use r²SCAN's vibrations of all the free atoms, in which any mode under 1.0 THz counts as that, but for a saddle's unstable one. Diffusion is that of a walk on the listed hops. A hop with no prefactor of its own takes that of r²SCAN's limiting one, and a form with no vibrations of its own takes the entropy of r²SCAN's lowest. The walk's count of parallel paths can be threefold off. The temperatures stand for a working chip, an accelerated test and the hottest step in making its wiring, at zero pressure. The current's force isn't calculated here. Lengths are in Å, volumes in Å³, charges in e and moments in μB. Bader charges are rough, and are left out where the program found their basins unstable.", "search": {"about": "The potential tried the extra atom's hops, alone and in exchange with a neighbour. The defect could have at most two further misplaced atoms or empty sites, within about 5 Å. It sought no saddle over 7 eV. r²SCAN screened the likely hops by single points, and refined the lowest routes by climbing-image elastic bands.", "on the potential": {"forms": 8, "elastic bands": 262}, "in r²SCAN": {"single points": 16, "relaxations": 3, "elastic bands": 3}}, "effective formation energy of its lowest form, eV": {"r²SCAN": 3.86, "PBEsol": 3.91, "RPBE": 3.6, "spread": "0.31 eV, or 8% of their mean size"}, "supercell": [[-7.8275, 0.0, 7.9828], [-7.8275, 0.0, -7.9828], [7.8275, -12.0748, 0.0]], "perfect crystal, in r²SCAN": {"Al": {"mean Bader charge": -0.43, "mean Bader volume": 17.3}, "Ti": {"mean Bader charge": 0.85, "mean Bader volume": 12.5}}, "forms, with energies over each method's lowest": [{"form": 1, "energy, eV": {"r²SCAN": 0.0, "PBEsol": 0.0, "RPBE": 0.0}, "in r²SCAN": {"parts": [{"part": "Al interstitial", "neighbours": {"Al": "1 at 2.34, 2 at 2.43, 2 at 2.48, 1 at 2.75", "Ti": "4 at 2.85"}}], "dumbbell": "Al and Al share Al's site, 2.34 Å apart along about ⟨100⟩.", "other atoms far off any site, with that distance": [["Al", 1.17]], "structure": {"elements, in order": "Al65Ti32", "positions": [[-9.7119, -0.0001, -0.2826], [-9.7025, -2.3277, 1.9956], [-1.875, -9.7473, 1.9956], [-7.8275, -6.0375, -0.0108], [-1.9665, -6.0422, -5.9872], [-7.8779, -8.0621, 1.9956], [-7.7768, -4.0132, 1.9956], [-5.9434, 0.0, -3.7116], [-7.827, 0.0, -1.9961], [-5.8526, -2.1095, -1.9951], [1.9749, -9.9654, -1.9951], [-5.8686, -0.0001, 0.0019], [-7.8159, 0.0, 1.9956], [-5.8746, -2.0859, 1.9956], [1.953, -9.989, 1.9956], [-5.8685, -0.0001, 3.9893], [-7.827, -0.0001, 5.9873], [-5.8526, -2.1095, 5.9863], [-5.8525, -9.9654, -1.9964], [-3.9138, -6.0486, -3.9845], [-5.8693, -6.0374, -1.9958], [-3.9138, -8.1286, -1.9757], [-3.9138, -3.9464, -2.0159], [-3.9137, -6.0262, -0.0072], [-5.861, -6.0329, 1.9956], [-3.9139, -8.0767, 1.9956], [-3.9137, -3.9528, 1.9956], [-3.9137, -6.0263, 3.9983], [1.9582, -6.0375, -1.9959], [-3.9138, -8.1286, 5.9668], [-3.9138, -3.9463, 6.0071], [-9.7119, 0.0, 4.2738], [-3.9142, -0.0001, -1.9567], [-1.975, -2.1098, -1.9949], [-1.975, -9.9651, 5.9879], [-1.9589, -0.0001, 0.0019], [-3.9139, -0.0001, 1.9955], [-1.953, -2.0857, 1.9956], [-1.953, -9.9892, -5.9872], [-9.7864, 0.0, -3.9936], [-11.7416, 0.0, -2.0349], [-9.8025, -2.1097, -1.9968], [-1.975, -9.9652, -1.9968], [0.0001, -6.0376, -3.9808], [-1.9582, -6.0375, -1.9958], [0.0001, -8.1156, -1.9958], [0.0001, -3.9593, -1.9958], [0.0001, -6.0374, -0.0108], [-1.9664, -6.0327, 1.9956], [0.0507, -8.0617, 1.9956], [-0.0504, -4.0127, 1.9956], [0.0001, -6.0373, 4.002], [-1.9582, -6.0374, 5.987], [-7.8273, -8.1155, -1.9958], [-7.8274, -3.9593, -1.9958], [-13.7708, 0.0, -0.28], [-7.8364, 0.0, -5.9872], [-5.9526, -2.3255, -5.9872], [-5.9526, -9.7494, 1.9955], [3.9137, -6.0487, -0.0072], [1.9665, -6.042, 1.9956], [-3.9137, -8.1221, -5.9872], [-3.914, -3.9983, -5.9872], [-12.9065, -0.0001, 1.9956], [-10.5681, 0.0, 1.9956], [-9.7822, -4.1794, -0.0143], [-1.9546, -7.8955, -0.0143], [-7.8433, -10.1682, -0.0089], [-7.8122, -1.9063, -0.0088], [-5.8728, -4.1791, -3.9775], [-5.8727, -7.8959, 4.0052], [-5.8627, -4.1462, -0.0151], [1.9648, -7.9288, -0.0152], [-5.8627, -4.1462, 4.0063], [-5.8627, -7.9287, -3.9765], [-3.9138, -10.1804, -4.0225], [-3.9133, -1.793, -4.1141], [-3.9132, -10.282, 0.1226], [-3.9137, -1.8946, 0.0308], [-3.9134, -10.2819, 3.8686], [-3.9138, -1.8945, 3.9603], [-1.9546, -4.1796, -3.9773], [-1.9545, -7.8954, 4.0054], [-1.9647, -4.1462, -0.0152], [-9.7922, -7.9287, -0.0152], [-1.9648, -4.1462, 4.0064], [-1.9648, -7.9287, -3.9765], [-0.0157, -10.1683, -3.9828], [-7.8122, -1.9063, 3.9999], [0.0154, -10.1685, -0.0088], [-0.0157, -1.9065, -0.0087], [0.0155, -10.1685, 4.0], [-7.8431, -1.9064, -3.9829], [1.9547, -4.1791, -0.0141], [-5.8728, -7.8957, -0.0141], [3.9137, -10.1804, 0.0308], [-11.7408, -1.7929, 0.1225]]}}}, {"form": 2, "energy, eV": {"r²SCAN": 0.08, "PBEsol": 0.05, "RPBE": 0.05}, "in r²SCAN": {"parts": [{"part": "Al interstitial", "neighbours": {"Al": "1 at 2.32, 2 at 2.42, 2 at 2.48, 1 at 2.82", "Ti": "4 at 2.82"}}], "dumbbell": "Al and Al share Al's site, 2.32 Å apart along about ⟨001⟩.", "other atoms far off any site, with that distance": [["Al", 1.16]], "its vibrations' entropy over form 1's, with thermal expansion, in k": 0.6, "its share of these defects at 300 °C": 0.28}}], "hops, with energies likewise": [{"hop": 1, "from form": 1, "to form": 1, "moves": ["Al goes 1.58 Å along about ⟨100⟩", "Al goes 1.16 Å along about ⟨100⟩, from Al's site to off the sites", "Al goes 1.16 Å along about ⟨100⟩, from off the sites to Al's site"], "saddle, eV": {"r²SCAN": 0.05, "PBEsol": 0.06, "RPBE": 0.05}, "r²SCAN Vineyard prefactor from form 1, THz": 8.0}, {"hop": 2, "from form": 1, "to form": 2, "moves": ["Al goes 1.14 Å along about ⟨10-1⟩", "Al goes 0.88 Å along about ⟨100⟩, from off the sites to Al's site", "Al goes 0.88 Å along about ⟨001⟩, from Al's site to off the sites"], "saddle, eV": {"r²SCAN": 0.08, "PBEsol": 0.06, "RPBE": 0.06}, "r²SCAN Vineyard prefactor from form 1, THz": 1.9, "note": "To within 0.15 Å, its saddle is also that of this hop in another orientation, and they share its rate in the diffusion."}, {"hop": 3, "from form": 1, "to form": 1, "moves": ["Al goes 2.53 Å, from Al's site to Al's site", "Al goes 2.19 Å along about ⟨110⟩, from Al's site to off the sites", "Al goes 2.18 Å along about ⟨110⟩, from off the sites to Al's site", "Al goes 1.18 Å along about ⟨100⟩, from off the sites to Al's site", "Al goes 1.18 Å along about ⟨100⟩, from Al's site to off the sites"], "saddle, eV": {"r²SCAN": 1.93, "PBEsol": 1.73, "RPBE": 1.7}, "r²SCAN Vineyard prefactor from form 1, THz": 11.0}], "directions": {"along a": {"the hops in one period of r²SCAN's route, each in some orientation and sense": [1], "limiting hop": {"r²SCAN": 1, "PBEsol": 2, "RPBE": 1}, "migration barrier, eV": {"r²SCAN": 0.05, "PBEsol": 0.06, "RPBE": 0.05, "spread": "0.01 eV, or 11% of their mean size"}, "activation energy, with its formation, eV": {"r²SCAN": 3.91, "PBEsol": 3.97, "RPBE": 3.66, "spread": "0.31 eV, or 8% of their mean size"}, "r²SCAN migration volume": -0.1, "rates": {"r²SCAN unstable mode, i THz": 0.8, "r²SCAN Vineyard prefactor from form 1, in the fixed cell, THz": 8.0, "modes too soft to be harmonic, which count as 1.0 THz, with a slightly unstable one negative": [0.9], "prefactor with thermal expansion, as used, THz": 7.8, "prefactor in a method with another limiting hop or lowest form, from r²SCAN's vibrations of those, with thermal expansion, as used, THz": {"PBEsol": 2.0}, "log10 of the passages over one such saddle each way, per second, over the number of defects in the lowest form": {"100 °C": {"r²SCAN": 12.2, "PBEsol": 11.6, "RPBE": 12.1, "spread": 0.6}, "300 °C": {"r²SCAN": 12.5, "PBEsol": 11.8, "RPBE": 12.4, "spread": 0.7}, "400 °C": {"r²SCAN": 12.5, "PBEsol": 11.9, "RPBE": 12.5, "spread": 0.6}}}, "log10 of the defect's own diffusion coefficient at 300 °C, in cm²/s": {"r²SCAN": -2.5, "PBEsol": -2.6, "RPBE": -2.6}, "limiting saddle, in r²SCAN": {"moving atoms": [{"element": "Al", "off the straight line": 0.0, "neighbours": {"Al": "4 at 2.43, 2 at 2.45"}}, {"element": "Al", "off the straight line": 0.0, "neighbours": {"Al": "1 at 2.43, 2 at 2.57, 2 at 2.63", "Ti": "4 at 2.73"}}, {"element": "Al", "off the straight line": 0.0, "neighbours": {"Al": "1 at 2.43, 2 at 2.56, 2 at 2.63", "Ti": "4 at 2.73"}}], "structure": {"elements, in order": "Al65Ti32", "positions": [[-9.7841, 0.0, -0.4394], [-9.7841, -2.4538, 1.9956], [-1.9567, -9.621, 1.9956], [-7.8213, -6.0495, -0.0092], [-1.9568, -6.0491, -5.9872], [-7.8417, -8.1043, 1.9956], [-7.7804, -4.0203, 1.9956], [-5.91, -0.0001, -3.9213], [-7.7699, 0.0, -2.0326], [-5.8705, -2.096, -1.9958], [1.957, -9.9789, -1.9958], [-5.8311, -0.0001, -0.07], [-7.3519, -0.0001, 1.9956], [-5.8364, -2.1531, 1.9956], [1.9911, -9.9218, 1.9956], [-5.8311, 0.0, 4.0612], [-7.77, 0.0, 6.0237], [-5.8705, -2.096, 5.987], [-5.8704, -9.9789, -1.9958], [-3.9197, -6.0495, -3.9824], [-5.8705, -6.0374, -1.9958], [-3.9208, -8.1241, -1.9865], [-3.9208, -3.9508, -2.0051], [-3.9197, -6.0254, -0.0093], [-5.8705, -6.0375, 1.9956], [-3.9605, -8.0546, 1.9956], [-3.8993, -3.9705, 1.9956], [-3.9197, -6.0254, 4.0004], [1.957, -6.0374, -1.9958], [-3.9208, -8.1241, 5.9776], [-3.9208, -3.9508, 5.9963], [-9.7841, 0.0, 4.4303], [-3.971, 0.0, -1.959], [-1.9568, -2.1316, -1.9701], [-1.9567, -9.9433, 6.0127], [-1.9567, 0.0, -0.0054], [-3.9348, 0.0, 1.9956], [-1.9567, -2.0811, 1.9956], [-1.9567, -9.9938, -5.9872], [-9.7842, 0.0, -3.9862], [-11.7985, 0.0, -2.0326], [-9.7842, -2.1316, -2.0216], [-1.9568, -9.9433, -2.0216], [0.0062, -6.0495, -3.9823], [-1.9568, -6.0375, -1.9958], [0.0073, -8.1241, -1.9865], [0.0073, -3.9508, -2.0051], [0.0062, -6.0255, -0.0093], [-1.9568, -6.0258, 1.9956], [0.0471, -8.0546, 1.9956], [-0.0142, -3.9706, 1.9956], [0.0062, -6.0254, 4.0004], [-1.9567, -6.0374, 5.987], [-7.8201, -8.1241, -2.0051], [-7.8202, -3.9508, -1.9865], [-13.7374, -0.0001, -0.0703], [-7.8061, 0.0, -5.9872], [-5.9047, -2.1533, -5.9872], [-5.9047, -9.9216, 1.9956], [3.9077, -6.0495, -0.0093], [1.957, -6.0375, 1.9956], [-3.8993, -8.1044, -5.9872], [-3.9605, -4.0203, -5.9872], [-12.2177, -0.0002, 1.9956], [-9.785, 0.0, 1.9954], [-9.7842, -4.2009, -0.0283], [-1.9567, -7.874, -0.0284], [-7.839, -10.1717, 0.0161], [-7.8697, -1.8469, 0.0548], [-5.8728, -4.1522, -3.9818], [-5.8728, -7.9227, 4.001], [-5.8682, -4.1522, -0.0098], [1.9593, -7.9227, -0.0098], [-5.8682, -4.1522, 4.001], [-5.8682, -7.9227, -3.9818], [-3.902, -10.1717, -4.0077], [-3.8712, -1.8468, -4.0466], [-3.8711, -10.2282, 0.0552], [-3.902, -1.9032, 0.0161], [-3.8712, -10.2281, 3.936], [-3.902, -1.9032, 3.9751], [-1.9568, -4.201, -3.9633], [-1.9567, -7.874, 4.0195], [-1.9568, -4.1502, -0.0121], [-9.7842, -7.9248, -0.0121], [-1.9568, -4.1502, 4.0032], [-1.9568, -7.9247, -3.9795], [-0.0115, -10.1717, -4.0077], [-7.8696, -1.8469, 3.9364], [-0.0423, -10.228, 0.0549], [-0.0116, -1.9032, 0.016], [-0.0422, -10.2279, 3.9363], [-7.839, -1.9032, -4.0077], [1.9547, -4.1522, -0.0098], [-5.8728, -7.9226, -0.0098], [3.9255, -10.1717, 0.0161], [-11.6986, -1.8467, 0.055]]}}}, "along b": {"the hops in one period of r²SCAN's route, each in some orientation and sense": [3], "limiting hop": {"r²SCAN": 3, "PBEsol": 3, "RPBE": 3}, "migration barrier, eV": {"r²SCAN": 1.93, "PBEsol": 1.73, "RPBE": 1.7, "spread": "0.23 eV, or 13% of their mean size"}, "activation energy, with its formation, eV": {"r²SCAN": 5.79, "PBEsol": 5.65, "RPBE": 5.3, "spread": "0.49 eV, or 9% of their mean size"}, "r²SCAN migration volume": 3.8, "rates": {"r²SCAN unstable mode, i THz": 5.2, "r²SCAN Vineyard prefactor from form 1, in the fixed cell, THz": 11.0, "prefactor with thermal expansion, as used, THz": 34.0, "log10 of the passages over one such saddle each way, per second, over the number of defects in the lowest form": {"100 °C": {"r²SCAN": -12.6, "PBEsol": -9.9, "RPBE": -9.4, "spread": 3.2}, "300 °C": {"r²SCAN": -3.5, "PBEsol": -1.7, "RPBE": -1.4, "spread": 2.1}, "400 °C": {"r²SCAN": -0.9, "PBEsol": 0.5, "RPBE": 0.8, "spread": 1.7}}}, "log10 of the defect's own diffusion coefficient at 300 °C, in cm²/s": {"r²SCAN": -17.7, "PBEsol": -16.1, "RPBE": -15.8}, "limiting saddle, in r²SCAN": {"moving atoms": [{"element": "Al", "off the straight line": 0.0, "neighbours": {"Al": "2 at 2.27, 2 at 2.96", "Ti": "4 at 2.57"}}, {"element": "Al", "off the straight line": 0.58, "neighbours": {"Al": "1 at 2.27, 1 at 2.40, 2 at 2.53, 1 at 2.61", "Ti": "2 at 2.70"}}, {"element": "Al", "off the straight line": 0.58, "neighbours": {"Al": "1 at 2.27, 1 at 2.40, 2 at 2.53, 1 at 2.61", "Ti": "2 at 2.70"}}, {"element": "Al", "off the straight line": 0.06, "neighbours": {"Al": "1 at 2.61, 2 at 2.73, 1 at 2.76, 2 at 2.84, 2 at 3.01, 1 at 3.26", "Ti": "2 at 2.73, 2 at 2.77"}}, {"element": "Al", "off the straight line": 0.06, "neighbours": {"Al": "1 at 2.61, 2 at 2.73, 1 at 2.76, 2 at 2.84, 2 at 3.01, 1 at 3.26", "Ti": "2 at 2.73, 2 at 2.77"}}], "structure": {"elements, in order": "Al65Ti32", "positions": [[-9.7614, -0.1179, -0.1877], [-9.7857, -2.0216, 1.9956], [-2.9348, -9.0555, 1.9956], [-7.8701, -6.0203, -0.0502], [-1.9507, -6.0306, -5.9872], [-7.8329, -8.1286, 1.9956], [-7.8886, -3.873, 1.9956], [-5.8678, -0.008, -3.9877], [-7.7958, -0.0042, -2.0298], [-5.8666, -2.0878, -2.0141], [1.9567, -9.9905, -1.9939], [-5.8278, -0.0171, -0.0501], [-7.4849, -0.1587, 1.9956], [-5.8093, -2.1643, 1.9956], [1.9625, -9.9838, 1.9956], [-5.8278, -0.0172, 4.0413], [-7.7958, -0.0042, 6.021], [-5.8666, -2.0878, 6.0053], [-5.8707, -9.9905, -1.9976], [-3.9274, -6.0416, -4.0073], [-5.9021, -6.0333, -2.0298], [-3.931, -8.1308, -2.0181], [-3.923, -3.9278, -2.0312], [-3.9364, -5.9197, -0.1879], [-6.2135, -5.8788, 1.9956], [-4.1827, -7.1641, 1.9955], [-3.9122, -4.016, 1.9956], [-3.9364, -5.9197, 4.179], [1.9254, -6.0333, -1.9618], [-3.931, -8.1308, 6.0093], [-3.9231, -3.9278, 6.0224], [-9.7614, -0.1179, 4.1787], [-3.9102, -0.0247, -1.9657], [-1.9474, -2.1098, -1.9605], [-1.9394, -9.9815, 6.0093], [-1.943, 0.004, 0.0156], [-3.9197, -0.0069, 1.9956], [-1.9579, -2.0822, 1.9956], [-1.9494, -9.9959, -5.9872], [-9.7704, 0.004, -4.0072], [-11.7377, -0.0247, -2.0259], [-9.7748, -2.1098, -2.0312], [-1.9394, -9.9816, -2.0181], [-0.0426, -6.0204, -3.9414], [-1.9602, -6.0127, -2.0261], [0.0005, -8.1218, -1.9978], [-0.0038, -3.9497, -1.9775], [-0.0026, -6.0295, -0.0039], [-1.8595, -5.9757, 1.9956], [-0.1048, -8.2028, 1.9956], [0.0047, -3.9373, 1.9956], [-0.0026, -6.0295, 3.9951], [-1.9602, -6.0127, 6.0172], [-7.8269, -8.1218, -1.9938], [-7.8312, -3.9497, -2.0141], [-13.6953, -0.008, -0.0039], [-7.7969, 0.0156, -5.9872], [-5.8751, -2.1002, -5.9872], [-5.7656, -9.9096, 1.9956], [3.9, -6.0416, 0.0157], [1.9265, -6.0531, 1.9956], [-3.921, -8.1165, -5.9872], [-3.9126, -3.9554, -5.9872], [-11.8382, -0.0621, 1.9956], [-9.5154, 1.1274, 1.9955], [-9.8003, -4.1282, 0.0033], [-2.0152, -7.8233, -0.0591], [-7.7956, -10.1744, 0.019], [-7.7854, -1.9193, -0.0375], [-5.8721, -4.1458, -4.0059], [-5.8642, -7.8612, 3.9888], [-5.9124, -4.1182, -0.0374], [1.9253, -7.9379, 0.019], [-5.9124, -4.1182, 4.0285], [-5.9022, -7.9379, -4.0106], [-3.9062, -10.1861, -3.9946], [-3.9274, -1.9065, -3.9797], [-3.8548, -10.289, -0.0585], [-3.8975, -1.9094, 0.0032], [-3.8548, -10.289, 4.0497], [-3.8975, -1.9094, 3.988], [-1.9729, -4.1282, -3.9949], [-2.0152, -7.8232, 4.0502], [-1.943, -4.1311, -0.0119], [-9.7917, -7.9262, 0.0029], [-1.943, -4.1311, 4.0031], [-1.9643, -7.9262, -3.9945], [0.0318, -10.1744, -4.0106], [-7.7855, -1.9193, 4.0286], [-0.0062, -10.251, 0.0022], [0.0017, -1.8917, 0.0142], [-0.0062, -10.251, 3.9889], [-7.8258, -1.8917, -4.0058], [1.9553, -4.1459, 0.0143], [-5.8642, -7.8612, 0.0024], [3.9213, -10.1861, 0.0029], [-11.7549, -1.9065, -0.0119]]}}}, "along c": {"the hops in one period of r²SCAN's route, each in some orientation and sense": [2, 2], "limiting hop": {"r²SCAN": 2, "PBEsol": 2, "RPBE": 2}, "migration barrier, eV": {"r²SCAN": 0.08, "PBEsol": 0.06, "RPBE": 0.06, "spread": "0.02 eV, or 32% of their mean size"}, "activation energy, with its formation, eV": {"r²SCAN": 3.93, "PBEsol": 3.97, "RPBE": 3.66, "spread": "0.31 eV, or 8% of their mean size"}, "r²SCAN migration volume": 0.2, "rates": {"r²SCAN unstable mode, i THz": 0.7, "r²SCAN Vineyard prefactor from form 1, in the fixed cell, THz": 1.9, "prefactor with thermal expansion, as used, THz": 2.0, "log10 of the passages over one such saddle each way, per second, over the number of defects in the lowest form": {"100 °C": {"r²SCAN": 11.3, "PBEsol": 11.6, "RPBE": 11.5, "spread": 0.3}, "300 °C": {"r²SCAN": 11.6, "PBEsol": 11.8, "RPBE": 11.8, "spread": 0.2}, "400 °C": {"r²SCAN": 11.7, "PBEsol": 11.9, "RPBE": 11.9, "spread": 0.2}}}, "log10 of the defect's own diffusion coefficient at 300 °C, in cm²/s": {"r²SCAN": -3.6, "PBEsol": -3.5, "RPBE": -3.5}, "limiting saddle, in r²SCAN": {"moving atoms": [{"element": "Al", "off the straight line": 0.16, "neighbours": {"Al": "1 at 2.33, 2 at 2.42, 2 at 2.46, 1 at 2.67", "Ti": "4 at 2.92"}}, {"element": "Al", "off the straight line": 0.01, "neighbours": {"Al": "1 at 2.42, 1 at 2.54, 1 at 2.65, 2 at 2.67, 1 at 3.08", "Ti": "2 at 2.73, 2 at 2.75"}}, {"element": "Al", "off the straight line": 0.02, "neighbours": {"Al": "1 at 2.33, 2 at 2.44, 2 at 2.52", "Ti": "4 at 2.75"}}], "structure": {"elements, in order": "Al65Ti32", "positions": [[-9.7894, -0.0001, -0.9305], [-9.7894, -2.3695, 2.0788], [-1.9619, -9.7054, 2.0788], [-7.8299, -6.0426, -0.0045], [-1.962, -6.0413, -5.9894], [-7.8397, -8.1083, 1.9869], [-7.798, -3.9978, 1.9908], [-5.8926, -0.0001, -3.9593], [-7.6288, -0.0001, -2.0718], [-5.8766, -2.1063, -1.9804], [1.9509, -9.9685, -1.9805], [-5.8344, -0.0001, -0.0293], [-7.4623, 0.0, 2.0585], [-5.8574, -2.1317, 1.9763], [1.9701, -9.9431, 1.9763], [-5.8588, -0.0001, 4.0235], [-7.8287, -0.0001, 5.9901], [-5.8748, -2.1063, 6.0023], [-5.8748, -9.9685, -1.9804], [-3.9272, -6.0441, -3.9877], [-5.8757, -6.0374, -1.9913], [-3.9358, -8.1084, -1.987], [-3.9211, -3.9588, -1.995], [-3.9215, -6.0322, -0.0045], [-5.8757, -6.0374, 1.9893], [-3.9534, -8.0771, 1.9907], [-3.9116, -3.9666, 1.9869], [-3.9272, -6.0307, 3.995], [1.9518, -6.0374, -1.9913], [-3.9211, -8.116, 5.9878], [-3.9358, -3.9664, 5.9958], [-9.7894, 0.0, 4.0691], [-3.9227, -0.0001, -1.9927], [-1.9619, -2.093, -2.0023], [-1.962, -9.9818, 5.9804], [-1.962, -0.0001, -0.0026], [-3.9257, -0.0001, 1.9912], [-1.962, -2.0836, 1.9939], [-1.962, -9.9912, -5.9889], [-9.7894, -0.0001, -3.9604], [-11.95, 0.0, -2.0718], [-9.7894, -2.2395, -2.0784], [-1.962, -9.8354, -2.0785], [0.0033, -6.0441, -3.9877], [-1.9619, -6.043, -1.9932], [0.0119, -8.1085, -1.987], [-0.0028, -3.9588, -1.995], [-0.0024, -6.0322, -0.0045], [-1.962, -6.0335, 1.9934], [0.0295, -8.077, 1.9908], [-0.0123, -3.9666, 1.9869], [0.0033, -6.0307, 3.995], [-1.962, -6.0319, 5.9896], [-7.8302, -8.116, -1.995], [-7.8156, -3.9664, -1.987], [-13.7445, 0.0, -0.0293], [-7.8257, -0.0001, -5.9916], [-5.894, -2.1317, -6.0065], [-5.894, -9.9432, 1.9763], [3.9059, -6.0427, -0.0045], [1.9518, -6.0374, 1.9893], [-3.9116, -8.1083, -5.9959], [-3.9534, -3.9978, -5.992], [-12.1165, 0.0, 2.0585], [-9.7894, -0.0001, 1.4018], [-9.7895, -4.1791, -0.0076], [-1.9619, -7.8958, -0.0077], [-7.852, -10.176, -0.0002], [-7.9405, -1.7934, 0.033], [-5.8772, -4.1514, -3.9876], [-5.8771, -7.9235, 3.9951], [-5.8748, -4.1546, -0.0052], [1.9527, -7.9202, -0.0052], [-5.8742, -4.1514, 3.9951], [-5.8741, -7.9234, -3.9876], [-3.9266, -10.1668, -4.0186], [-3.9314, -1.8978, -3.9947], [-3.8108, -10.2815, 0.033], [-3.8994, -1.8989, -0.0002], [-3.9315, -10.1771, 3.988], [-3.9265, -1.9081, 3.9642], [-1.9619, -4.1957, -3.962], [-1.9619, -7.8792, 4.0207], [-1.962, -4.1518, -0.0096], [-9.7894, -7.9231, -0.0095], [-1.962, -4.168, 3.9799], [-1.962, -7.9069, -4.0029], [0.0026, -10.1669, -4.0185], [-7.8199, -1.8978, 3.988], [-0.1131, -10.2815, 0.033], [-0.0245, -1.8989, -0.0002], [0.0076, -10.177, 3.9881], [-7.8249, -1.9081, -4.0185], [1.9509, -4.1546, -0.0052], [-5.8766, -7.9202, -0.0052], [3.928, -10.176, -0.0002], [-11.6383, -1.7934, 0.033]]}}}}, "for reference, copper's vacancy, calculated alike": {"migration barrier, eV": {"r²SCAN": 0.81, "PBEsol": 0.82, "RPBE": 0.69}, "activation energy, with its formation, eV": {"r²SCAN": 1.96, "PBEsol": 2.07, "RPBE": 1.68}}, "doubts": ["Some of these results are doubtful; see the notes after them."], "notes_on_the_results": {"doubts": ["The potential's search left paths untried or unsettled that might be lower along b."]}, "run_times": ["r²SCAN relaxation of the crystal, and its stresses in each functional, in our DFT code (6 atoms): 134 s on 16 vCPUs (AMD EPYC).", "r²SCAN relaxation in our DFT code, 4 runs (96 to 97 atoms): 17 to 72 s each on 16 vCPUs (AMD EPYC, Intel Xeon).", "r²SCAN single point, with a search for lower electronic states, in our DFT code (96 atoms): 395 s on 16 vCPUs (Intel Xeon).", "PBEsol single point, with a search for lower electronic states, in our DFT code (96 atoms): 144 s on 16 vCPUs (AMD EPYC).", "RPBE single point, with a search for lower electronic states, in our DFT code (96 atoms): 124 s on 16 vCPUs (AMD EPYC).", "r²SCAN vibrations in our DFT code, 6 runs (96 to 97 atoms): 11 to 99 s each on one H200.", "search for forms and paths on a learned potential (97 atoms): 2,527 s on 16 vCPUs (Intel Xeon).", "r²SCAN single points on proposed structures in our DFT code, 3 runs (97 atoms): 94 to 129 s each on 16 vCPUs (AMD EPYC).", "r²SCAN climbing-image elastic band in our DFT code, 3 runs (97 atoms): 17 to 19 s each on one H200.", "r²SCAN single point, with a search for lower electronic states, in our DFT code, 5 runs (97 atoms): 15 to 17 s each on one H200.", "PBEsol single point, with a search for lower electronic states, in our DFT code, 5 runs (97 atoms): 11 to 17 s each on one H200.", "RPBE single point, with a search for lower electronic states, in our DFT code, 5 runs (97 atoms): 12 to 21 s each on one H200."]}